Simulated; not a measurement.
{"formula": "La4Pt2Cu5", "space_group": "P2/m", "property": "plasma frequency and Fermi velocity", "method": {"name": "r²SCAN", "program": "The DFT code and BoltzTraP2 26.3.1", "known_error": "In our tests on 28 metals, its plasma frequencies missed the measured ones by 13% in the median and were mostly too high, most of all in the magnets Fe and FeSn, at 1.7 and 2.6 times the measured."}, "notes": ["BoltzTraP2 interpolated the bands from 1656 irreducible k-points. The sums over the Fermi surface are at 300 K, without spin–orbit coupling. The plasma frequency is Drude's, unscreened. All electrons are taken to have one mean free path λ, which isn't calculated. Correlations that make electrons heavier are left out."], "structure": {"cell": {"a": 7.139, "b": 4.01, "c": 8.629, "beta": 86.62}, "sites": [["La", "2m", 0.2506, 0, 0.6304], ["La", "2m", 0.2626, 0, 0.1473], ["Pt", "2n", 0.4354, 0.5, 0.3529], ["Cu", "1b", 0, 0.5, 0], ["Cu", "2n", 0.0794, 0.5, 0.3757], ["Cu", "2n", 0.3619, 0.5, 0.9014]], "relaxed_in": "r²SCAN", "starting_structure": "a guess, made by putting other elements into a known structure and scaling its cell"}, "values": {"plasma_frequency_eV": 3.16, "rms_fermi_velocity_1e5_m_per_s": 3.73, "resistivity_times_mean_free_path_1e-16_ohm_m2": 19.8, "lowest_plasma_frequency_eV": 2.77, "highest_plasma_frequency_eV": 3.4, "resistivity_times_mean_free_path_along_best_axis_1e-16_ohm_m2": 17.5, "resistivity_times_mean_free_path_along_worst_axis_1e-16_ohm_m2": 24.5}, "ground_state": {"method": "r²SCAN", "program": "dft", "energy_above_hull_meV_per_atom": 135, "magnetic_order": "none"}, "notes_on_the_results": {"notes": ["The plasma frequency is 3.40 eV at 6° from a, 3.28 along b and 2.77 at 6° from the normal to the ab plane, with a root mean square of 3.16. On their own k-mesh, these sums have 0.62 states per eV and atom at the Fermi level.", "The resistivity times λ is 17.5 × 10⁻¹⁶ Ω m² at 10° from a, 18.7 along b and 24.5 at 10° from the normal to the ab plane, with a harmonic mean of 19.8."]}, "run_times": {"this_property": ["r²SCAN single point with band energies, 8 runs (11 atoms, 192 k-points): from 17 s (bands at 230 k-points) to 49 s (bands at 828 k-points) on 16 vCPUs, summing to 4.4 min.", "BoltzTraP2, band interpolation and Boltzmann transport, 4 runs (11 atoms): from 3 s (7 bands, 95 irreducible k-points) to 13 s (8 bands, 1,656 irreducible k-points) on 4 vCPUs (Intel Xeon), summing to 27 s.", "Together these used 72 vCPU-minutes."]}}